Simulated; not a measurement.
{"property": "segregation of a dopant, solute or vacancy to a planar fault", "host": "InP", "host_structure": "zinc-blende", "fault": "intrinsic stacking fault on (1 1 1)", "guest": "Mg on a site of In, at a charge of −1", "series": ["Guests on sites of In at the intrinsic stacking fault on (1 1 1) in zinc-blende InP"], "definition": "A segregation energy is that of the cell with the guest at a site, less that with it at the reference, 13.3 Å from the fault's middle. A negative one means that the fault binds the guest. The cell has a uniform background of opposite charge, and no free carriers. The record is for this charge alone, which needn't be the stable one. The fault is polar: in r²SCAN an electron's potential energy steps by +0.033 eV across it, as the height rises towards the cation face. So a negative guest lies 0.033 eV higher anywhere above the fault, until free carriers screen the step. Its energies are shifted to count from the crystal on the other side, with the repeated cell's own field taken out. Every method takes r²SCAN's step, so they agree more than they otherwise would. ", "method": "r²SCAN in VASP 6.6.1, with plane waves and PAW, in a fixed periodic cell of 192 sites, in which the faults lie 27 Å apart and the guest 14.6 Å from its images. The learned potential PET-MAD, which knows no charge, relaxed 20 starts, with the guest or its neighbours pushed off each site. r²SCAN relaxed every atom, from each ideal site, shaken and without symmetry. It took the PAW files P, In and Mg, and our own optimiser moved the atoms. Any Bader charges are critic2's, on VASP's grid, and any moments are within the PAW spheres. The plane waves had a cutoff of 350 eV, with Gaussian smearing of 0.01 eV, and energies are taken to zero width. The k-mesh was 2×2×1, shifted off Γ. Each final structure was run with and without spin, unless it had closed shells and a gap of over 0.4 eV, and the lower state kept. HSE06 and PBEsol repeated the main sites as single points on r²SCAN's structures, at 350 and 350 eV. The structures were scaled by 0.998 for PBEsol, which brings the pure host to that functional's own volume. HSE06 began from r²SCAN's spin, at the one k-point (¼, ¼, ¼) and with a coarser grid for the orbitals, and its energies add r²SCAN's change from those to its own mesh and grid. There is no spin–orbit coupling, and no vibration or temperature. Neighbours are listed out to 3.14 Å, or to 1.22 times the nearest one's distance if that is more. The clean fault's and the perfect crystal's values are from smaller cells, with their own meshes and cutoffs. VASP's warning BRMIX is harmless where it comes from starting a charged cell with neutral atoms' densities.", "known_errors": "No segregation energy has been checked against a measurement. Wider or longer cells moved ten guests' energies by 0.003 eV (3%) on average, and at most by 0.019. A search with about three times the starts, and harder shakes, changed one of 32 cases drawn at random by over 0.01 eV: an interstitial H, by 0.08. None of those guests had a lone pair. Any checks and tests that are quoted were made in another program, our DFT code, on like cells. On 33 cases in semiconductors, the two programs' segregation energies differed on average by 0.005 eV (2%) in r²SCAN and 0.004 (2%) in HSE06, and at most by 0.04 of 1.5 eV.", "segregation_energy_on_the_site_nearest_the_fault's_middle_eV": {"r2SCAN": 0.012, "HSE06": 0.01, "PBEsol": 0.011}, "agreement": "A method is within 0.01 of zero, so the sign is unsure. They span 0.002, or 18% of their mean size.", "lowest_site_near_the_fault": {"height_ang": -3.01, "segregation_energy_eV": {"r2SCAN": -0.002, "HSE06": -0.005, "PBEsol": -0.002}}, "sites": [{"height_ang": 0.43, "segregation_energy_eV": {"r2SCAN": 0.012, "HSE06": 0.01, "PBEsol": 0.011}, "r2SCAN": {"without_the_guest": {"stacking": "hexagonal", "neighbours_ang": "3 P at 2.576, 1 P at 2.581"}, "neighbours_ang": "3 P at 2.530, 1 P at 2.537", "move_off_the_site_ang": 0.0, "bader_charge_e": 1.6, "gap_on_a_mesh_that_misses_the_band_edges_eV": 1.69}}, {"height_ang": -3.01, "segregation_energy_eV": {"r2SCAN": -0.002, "HSE06": -0.005, "PBEsol": -0.002}, "r2SCAN": {"without_the_guest": {"stacking": "hexagonal", "neighbours_ang": "3 P at 2.576, 1 P at 2.581"}, "neighbours_ang": "4 P at 2.530", "move_off_the_site_ang": 0.01, "bader_charge_e": 1.6, "gap_on_a_mesh_that_misses_the_band_edges_eV": 1.72}}, {"height_ang": 3.87, "segregation_energy_eV": {"r2SCAN": 0.029}, "r2SCAN": {"without_the_guest": {"stacking": "cubic", "neighbours_ang": "4 P at 2.574"}, "neighbours_ang": "3 P at 2.527, 1 P at 2.532", "move_off_the_site_ang": 0.01, "bader_charge_e": 1.6, "gap_on_a_mesh_that_misses_the_band_edges_eV": 1.7}}, {"height_ang": 10.73, "segregation_energy_eV": {"r2SCAN": 0.032}, "r2SCAN": {"without_the_guest": {"stacking": "cubic", "neighbours_ang": "4 P at 2.575"}, "neighbours_ang": "4 P at 2.526", "move_off_the_site_ang": 0.0, "bader_charge_e": 1.6, "gap_on_a_mesh_that_misses_the_band_edges_eV": 1.76}}, {"height_ang": -13.32, "role": "the reference", "stands_at_eV": 0.0, "r2SCAN": {"without_the_guest": {"stacking": "cubic", "neighbours_ang": "4 P at 2.575"}, "neighbours_ang": "4 P at 2.526", "move_off_the_site_ang": 0.0, "bader_charge_e": 1.6, "gap_on_a_mesh_that_misses_the_band_edges_eV": 1.79}}], "clean_fault_r2SCAN": {"energy_mJ_per_m2": 17.8, "expansion_along_the_normal_ang": 0.016, "volume_for_each_site_ang3": 26.3}, "perfect_crystal_r2SCAN": {"space_group": "F-43m (216)", "unstrained_cell_to_which_the_indices_refer": {"a_ang": 5.946, "b_ang": 5.946, "c_ang": 5.946, "alpha": 90.0, "beta": 90.0, "gamma": 90.0}, "bulk_modulus_at_fixed_shape_and_sites_GPa": 70, "unstrained_gap_on_its_own_denser_mesh_eV": 0.94}, "structures_r2SCAN": {"about": "The atoms are those nearest the guest, in Å from it, with z along the fault's normal.", "cell_ang": [[12.614, -7.283, 0.0], [0.0, 14.566, 0.0], [0.0, 0.0, 27.482]], "at_a_height_of_0.43_ang": ["Mg 0.000 0.000 0.000", "P 2.066 -1.192 -0.841", "P -2.066 -1.193 -0.842", "P 0.000 2.386 -0.841", "P 0.001 0.000 2.537", "In 2.105 -1.214 -3.393", "In -2.105 -1.214 -3.394", "In 0.000 2.432 -3.393", "In 4.177 -0.026 -0.016", "In -2.112 -3.604 -0.017", "In 2.112 -3.604 -0.016", "In -4.177 -0.026 -0.017", "In -2.065 3.631 -0.016", "In -2.066 -1.194 3.430", "In 2.065 3.631 -0.016", "In 0.001 2.387 3.430", "In 2.068 -1.193 3.430", "P 0.000 0.001 -4.285"], "at_the_reference": ["Mg 0.000 0.000 0.000", "P 2.062 1.190 -0.841", "P 0.000 -2.382 -0.841", "P -2.063 1.191 -0.840", "P -0.001 0.000 2.529", "In 2.067 -1.193 3.420", "In -2.068 -1.194 3.420", "In -0.001 2.388 3.420", "In 2.110 1.218 -3.388", "In -2.110 1.218 -3.388", "In 0.000 -2.437 -3.389", "In 2.110 3.603 -0.020", "In 4.176 0.026 -0.020", "In -2.066 -3.629 -0.020", "In 2.065 -3.630 -0.021", "In -2.111 3.604 -0.020", "In -4.177 0.026 -0.020"]}, "run_times": ["r²SCAN relaxation of the perfect crystal, in VASP (2 atoms): 128 s on 16 vCPUs (AMD EPYC).", "r²SCAN relaxation of a fault, with single points of it and of the perfect crystal, in VASP, 2 runs (16 to 28 atoms): 157 to 460 s each on 32 vCPUs (AMD EPYC).", "a search of a guest's sites and forms on the learned potential PET-MAD (192 atoms): 81 s on 16 vCPUs (AMD EPYC).", "r²SCAN runs of the wide cell without a guest, in VASP, 2 runs (192 atoms): 586 to 2,124 s each on 32 vCPUs (AMD EPYC).", "r²SCAN relaxation and single point of a guest at one site, in VASP, 5 runs (192 atoms): 1,678 to 2,236 s each on 32 vCPUs (AMD EPYC).", "HSE06 single points on r²SCAN's structures, in VASP, 3 runs (192 atoms): 2,847 to 3,555 s each on 32 vCPUs (AMD EPYC).", "PBEsol search for the perfect crystal's volume, in VASP (2 atoms): 20 s on 16 vCPUs (AMD EPYC).", "PBEsol single points on r²SCAN's structures, in VASP, 3 runs (192 atoms): 269 to 366 s each on 32 vCPUs (AMD EPYC, Intel Xeon)."]}